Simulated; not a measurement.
{"material": "Cmcm Fe₃Al₂Si₄(010) on P-4m2 CdZnTe₂(112) [zincblende (110)]", "family": "metals on semiconductors and insulators", "design": {"substrate": "CdZnTe2", "film": "Fe3Al2Si4", "fit": 1}, "method": "One abrupt interface between two stoichiometric slabs in vacuum, at 0 K, with the film strained to the substrate. Indices are on the axes of each space group's standard setting. Each crystal was relaxed beforehand in r²SCAN+rVV10 in VASP. The learned potential PET-MAD ranked its faces and endings, and with D3 chose the arrangement, and but for magnetic metals and some other magnets set the film's thinning and inner displacements and each slab's far face, which DFT holds as they are. r²SCAN+rVV10 in our DFT code (PAW, 480 eV, dipole correction) relaxed up to 6 Å on each side of the interface, and the same atoms of each slab alone, for up to three pairs of endings. The values are those of the pair with the highest work of separation less the cost of its two cuts, which is the potential's less what the bare slabs gain in DFT. Band edges are those of the unstrained bulk crystals in HSE06, plus any spin–orbit shift from r²SCAN in VASP, lined up by the atoms' potentials in each slab's middle, and followed to the interface along any field there.", "check_against_measurements": {"summary": "The barriers were compared with published measurements on 249 pairs, whatever face was measured and with a pair's two barriers related by its measured gap, and were 0.45 eV off for electrons and 0.53 for holes (root mean square), with the largest misses on wide gaps. Their differences between two substrates under one metal beat predicting none, though for electrons only narrowly without the gaps of over 5 eV, but those between two metals on one substrate didn't: they were 0.44 eV off against 0.38, though 70% of those measured at 0.2 eV or more had the right sign. The works were compared with those of 62 pairs, mostly from liquid drops on ceramics or glass and then raised by 28% (the median by which the solid metals' calculated surface energies exceed their liquids' measured surface tensions), and were 0.76 J/m² too high on average, most of all on nitrides, SiC and diamond, and their differences were worse than predicting none (1.04 against 0.54 J/m²). The dipole is unchecked. Where two metals' barriers were calculated to differ by 0.65 eV or more, the measured difference was typically a third of that, so a ranking of metals is the calculation's, and may not hold in real contacts. The 25 electron barriers that were calculated at 0.6 eV or less, with 1.5 eV or more for holes, were 0.5 eV too low on average. About a fifth of the library was added after this comparison: most of its magnets, ordered alloys and semimetals, every crystal of over 24 atoms, and those with Pr, Nd or a noble gas. Eleven electron barriers with those metals, seven of them Cr's, were then 0.77 eV off, or 0.43 without Cr on BN, which was 2.2 eV too low. Three more were stopped unfinished.", "properties": {"electron barrier": {"bar": "missed, with an error in a change of substrate of 0.63 eV, against a bar of 0.40 and 1.31 for predicting no change", "least_change_taken_as_resolved": "0.65 eV"}, "hole barrier": {"bar": "missed, with an error in a change of substrate of 0.80 eV, against a bar of 0.40 and 1.71 for predicting no change", "least_change_taken_as_resolved": "0.8 eV"}}, "failed": {"a barrier's change between two metals on one substrate": "an error of 0.44 eV, against a bar of 0.40 and 0.38 for predicting no change", "work of separation": "an error in a change of 1.04 J/m², against a bar of 0.45 and 0.54 for predicting no change"}}, "known_limit": "Against measurements of liquid metals on crystals with a gap, this method's works of separation did worse than predicting no change. They are those of ideal, clean faces, and can be many times the measured ones, above all on diamond, SiC and nitrides.", "warnings": ["CdZnTe₂ is a small ordered cell, which stands for a crystal whose mixed atoms are usually disordered. Its gap and band edges may differ from a random one's by a few tenths of an eV.", "Nothing tests how far the two crystals would react in time, or whether this interface could be grown. Other faces, endings or oxygen contents can give very different values."], "caution": "Some of these results are doubtful; see the notes after them.", "substrate": {"formula": "CdZnTe2", "space_group": "P-4m2", "lattice_lengths_A": [4.431, 4.431, 6.381], "face": "(112)", "cells_in_the_ending": 1, "outer_planes_before_relaxing": "CdZnTe₂, CdZnTe₂ at 2.3 Å", "on_the_relaxed_bare_face": "each element's outermost atom lies at a depth of 0.0 Å for Te, 0.9 Å for Cd and 0.9 Å for Zn", "hse06_gap_eV": 1.53, "r2scan_rvv10_gap_without_spin_orbit_coupling_eV": 1.36, "spin_orbit_coupling_included": true, "bare_ionisation_energy_eV": 5.37, "bare_electron_affinity_eV": 3.84}, "film": {"formula": "Fe3Al2Si4", "space_group": "Cmcm", "lattice_lengths_A": [3.621, 12.104, 9.961], "face": "(010)", "cells_in_the_ending": 1, "outer_planes_before_relaxing": "Al₂, Fe₃ at 1.1 Å, Si₂ at 1.5 Å, Si₂ at 2.3 Å", "on_the_relaxed_bare_face": "each element's outermost atom lies at a depth of 0.0 Å for Al, 1.0 Å for Fe and 1.3 Å for Si", "note": "The lattice lengths are the unstrained crystal's, and the bare levels the strained film's.", "bare_work_function_eV": 4.08}, "fit": "3 cells of Fe₃Al₂Si₄(010) on 2 of CdZnTe₂(112), with [100] along [20-1], in 112.1 Å² and 188 atoms; the film is strained by +3.1% and +0.4% in the plane and −0.7% along its normal", "values": {"electron_barrier_eV": 0.36, "hole_barrier_eV": 1.17, "work_of_separation_J_per_m2": 1.28, "shortest_distance_across_A": 2.37, "interface_dipole_eV": -0.12}, "standard_errors": {}, "definitions": {"electron_barrier_eV": "The substrate's conduction edge less the Fermi level.", "hole_barrier_eV": "The Fermi level less the substrate's valence edge.", "work_of_separation_J_per_m2": "The energy to part the interface into two relaxed slabs, with the film still strained.", "shortest_distance_across_A": "The shortest distance between an atom of the substrate and one of the film.", "interface_dipole_eV": "How far joining raises the film's levels against the substrate's, from where a common vacuum level puts them."}, "search": ["the learned potential PET-MAD, with D3's dispersion, relaxed 48 placings of 3 pairs of endings, and has a work of separation of 1.40 J/m² for this one", "CdZnTe₂ ends, before relaxing and in one cell of its face, in CdZnTe₂, CdZnTe₂ at 2.3 Å", "Fe₃Al₂Si₄ ends, before relaxing and in one cell of its face, in Al₂, Fe₃ at 1.1 Å, Si₂ at 1.5 Å, Si₂ at 2.3 Å", "CdZnTe₂'s indices are on its ordered cell's axes, and its (112) is the (110) face of its parent zincblende"], "other_endings": ["in the same DFT with Fe₃Al₂Si₄ ending in Al₂Si, Fe₃ at 1.2 Å, Si₂ at 1.6 Å, Si₂ at 2.5 Å, which ranks 0.18 J/m² behind: electron barrier 0.55 eV, hole barrier 0.98 eV, dipole −0.43 eV and work of separation 0.99 J/m², with a bare work function of 3.96 eV for Fe₃Al₂Si₄ and Si–Zn nearest across (its joined cell's furthest atom, of Cd, moved 2.18 Å; less sure, for a rearranged joined cell)", "in the same DFT with Fe₃Al₂Si₄ ending in Si, Al₂Si at 1.2 Å, Fe₃ at 2.4 Å, Si₂ at 2.7 Å, which ranks 0.36 J/m² behind: electron barrier 0.91 eV, hole barrier 0.62 eV, dipole +0.38 eV and work of separation 0.89 J/m², with a bare work function of 5.13 eV for Fe₃Al₂Si₄ and Si–Zn nearest across (its joined cell's furthest atom, of Al, moved 1.62 Å; less sure, for a rearranged joined cell)"], "bonding": "shortest distance across 2.37 Å (Fe–Zn, the film's atom first); contacts within 1.17 times their covalent radii and 0.7 Å of both atoms' shortest: Fe–Zn 2.7 per nm² at 2.37–2.85 Å, Fe–Cd 1.8 per nm² at 2.49–3.01 Å, Al–Te 3.6 per nm² at 2.58–2.74 Å, Fe–Te 4.5 per nm² at 2.58–3.10 Å, Al–Cd 1.8 per nm² at 2.60–2.87 Å, Al–Zn 3.6 per nm² at 2.65–2.83 Å", "structure": {"cell_A": [[6.266, 8.943, 0.0], [-6.266, 8.943, 0.0], [0.0, 0.0, 48.0]], "symbols": "Te Cd Zn Te Te Cd Zn Te Te Cd Zn Te Te Cd Zn Te Te Cd Zn Te Te Cd Zn Te Te Cd Zn Te Te Cd Zn Te Te Cd Zn Te Te Cd Zn Te Te Cd Zn Te Te Cd Zn Te Te Cd Zn Te Te Cd Zn Te Te Cd Zn Te Te Cd Zn Te Te Cd Zn Te Te Cd Zn Te Te Cd Zn Te Te Cd Zn Te Si Si Al Al Fe Fe Fe Si Si Si Si Si Si Fe Fe Fe Al Al Si Si Al Al Fe Fe Fe Si Si Si Si Si Si Fe Fe Fe Al Al Si Si Al Al Fe Fe Fe Si Si Si Si Si Si Fe Fe Fe Al Al Si Si Al Al Fe Fe Fe Si Si Si Si Si Si Fe Fe Fe Al Al Si Si Al Al Fe Fe Fe Si Si Si Si Si Si Fe Fe Fe Al Al Si Si Al Al Fe Fe Fe Si Si Si Si Si Si Fe Fe Fe Al Al", "substrate_atoms": 80, "positions_from_the_learned_potential_A": [[1.54, 8.49, 7.2], [-3.59, 10.87, 8.01], [2.69, 6.33, 8.05], [1.32, 4.25, 7.36], [-1.54, 15.25, 9.64], [0.09, 8.62, 9.6], [0.02, 4.15, 9.64], [-1.52, 10.94, 9.84], [1.56, 4.1, 11.83], [3.13, 6.42, 11.94], [-3.13, 10.89, 11.94], [1.57, 8.75, 12.03], [-1.57, 10.84, 14.08], [0.0, 4.23, 14.18], [-0.0, 8.7, 14.18], [-1.57, 15.5, 14.27], [1.57, 8.65, 16.32], [-3.13, 10.98, 16.41], [3.13, 6.5, 16.41], [1.57, 4.36, 16.5], [-1.57, 15.39, 18.55], [-0.0, 8.78, 18.65], [0.0, 4.31, 18.65], [-1.57, 11.11, 18.74], [1.57, 4.26, 20.79], [3.13, 6.59, 20.88], [-3.13, 11.06, 20.88], [1.57, 8.92, 20.98], [-1.6, 11.01, 23.07], [0.0, 4.3, 23.09], [-0.08, 8.89, 23.01], [-1.52, 15.62, 23.2], [1.52, 8.77, 25.08], [-3.17, 11.03, 25.39], [2.86, 6.48, 25.0], [1.46, 4.32, 25.47], [3.96, 6.73, 27.42], [5.63, 8.91, 27.36], [0.41, 4.1, 28.05], [-1.0, 11.71, 27.37], [-4.73, 8.49, 7.2], [2.68, 10.87, 8.01], [-3.58, 6.33, 8.05], [1.32, 13.19, 7.36], [-1.54, 6.3, 9.64], [0.09, 17.56, 9.6], [0.02, 13.09, 9.64], [4.75, 10.94, 9.84], [1.56, 13.04, 11.83], [-3.13, 6.42, 11.94], [3.13, 10.89, 11.94], [-4.7, 8.75, 12.03], [4.7, 10.84, 14.08], [-0.0, 13.17, 14.18], [-0.0, 17.64, 14.18], [-1.57, 6.56, 14.27], [-4.7, 8.65, 16.32], [3.13, 10.98, 16.41], [-3.13, 6.5, 16.41], [1.57, 13.31, 16.5], [-1.57, 6.45, 18.55], [-0.0, 17.72, 18.65], [0.0, 13.25, 18.65], [4.7, 11.11, 18.74], [1.57, 13.2, 20.79], [-3.13, 6.59, 20.88], [3.13, 11.06, 20.88], [-4.7, 8.92, 20.98], [4.68, 10.95, 23.06], [0.04, 13.3, 23.13], [0.04, 17.79, 23.13], [-1.5, 6.7, 23.14], [-4.75, 8.69, 25.41], [3.16, 11.0, 25.41], [-2.99, 6.59, 25.24], [1.68, 13.49, 25.47], [-1.15, 6.3, 27.24], [1.16, 8.13, 27.77], [1.32, 14.97, 27.65], [4.51, 11.36, 27.87], [3.39, 9.18, 40.8], [1.32, 15.14, 39.65], [1.15, 8.54, 39.67], [3.54, 6.84, 39.67], [3.38, 9.18, 38.47], [-0.77, 14.4, 38.45], [1.27, 12.91, 38.44], [5.36, 7.78, 38.15], [1.41, 10.59, 38.15], [-0.8, 12.17, 37.34], [2.34, 7.7, 37.18], [-1.73, 15.07, 36.46], [2.23, 12.24, 36.45], [4.42, 8.43, 36.09], [2.34, 9.94, 36.09], [0.25, 13.66, 36.04], [2.47, 14.29, 34.98], [0.13, 16.0, 34.98], [2.34, 7.69, 34.84], [0.26, 13.65, 33.77], [0.15, 7.02, 33.62], [2.46, 5.4, 33.61], [2.36, 7.7, 32.52], [-1.81, 12.93, 32.51], [0.23, 11.43, 32.51], [4.31, 6.3, 32.13], [0.34, 9.12, 32.24], [0.25, 13.67, 31.45], [3.36, 9.18, 30.87], [-0.69, 16.58, 30.46], [-2.92, 4.83, 30.46], [3.4, 6.91, 30.1], [1.19, 8.44, 30.24], [-0.8, 12.15, 30.08], [1.45, 12.77, 29.23], [-0.86, 14.41, 29.16], [1.3, 6.2, 40.8], [-0.77, 12.15, 39.65], [-0.94, 5.56, 39.67], [1.45, 3.86, 39.67], [1.3, 6.2, 38.47], [-2.86, 11.42, 38.45], [-0.82, 9.93, 38.44], [3.27, 4.8, 38.15], [-0.68, 7.61, 38.15], [-2.88, 9.19, 37.34], [0.25, 4.71, 37.18], [-3.82, 12.09, 36.46], [0.14, 9.26, 36.45], [2.34, 5.45, 36.09], [0.25, 6.96, 36.09], [-1.84, 10.67, 36.04], [0.38, 11.31, 34.98], [-1.96, 13.02, 34.98], [0.26, 4.71, 34.84], [-1.83, 10.65, 33.78], [-1.95, 4.03, 33.6], [0.36, 2.39, 33.61], [0.24, 4.74, 32.52], [-3.96, 9.95, 32.54], [-1.88, 8.45, 32.58], [2.24, 3.31, 32.21], [-1.72, 6.11, 32.2], [-1.86, 10.72, 31.48], [1.33, 6.19, 30.99], [-2.78, 13.55, 30.5], [1.19, 10.69, 30.5], [1.34, 3.96, 30.2], [-0.78, 5.57, 30.11], [-2.89, 9.22, 30.22], [-0.76, 9.73, 29.13], [-3.13, 11.48, 29.07], [-0.79, 3.22, 40.8], [-2.86, 9.17, 39.65], [3.24, 11.52, 39.67], [5.62, 9.82, 39.67], [-0.79, 3.22, 38.47], [-4.94, 8.44, 38.45], [-2.91, 6.95, 38.44], [1.18, 1.82, 38.15], [-2.77, 4.63, 38.15], [1.29, 15.15, 37.34], [4.42, 10.68, 37.18], [-5.91, 9.11, 36.46], [-1.95, 6.28, 36.45], [0.25, 2.47, 36.09], [-1.84, 3.98, 36.09], [-3.92, 7.69, 36.04], [-1.71, 8.33, 34.98], [-4.05, 10.04, 34.98], [4.43, 10.67, 34.84], [-3.92, 7.7, 33.78], [2.24, 10.02, 33.61], [4.54, 8.35, 33.6], [4.41, 10.66, 32.48], [0.25, 15.9, 32.48], [2.33, 14.4, 32.48], [0.11, 0.33, 32.14], [2.44, 12.1, 32.13], [-3.96, 7.69, 31.47], [-0.78, 3.27, 30.96], [-4.9, 10.64, 30.54], [-0.95, 7.8, 30.62], [5.5, 9.91, 30.06], [3.38, 11.46, 30.14], [1.32, 15.13, 30.02], [-2.77, 7.05, 29.11], [-4.94, 8.58, 29.15]], "relaxed_positions_A": [[1.54, 8.49, 7.2], [-3.59, 10.87, 8.01], [2.69, 6.33, 8.05], [1.32, 4.25, 7.36], [-1.54, 15.25, 9.64], [0.09, 8.62, 9.6], [0.02, 4.15, 9.64], [-1.52, 10.94, 9.84], [1.56, 4.1, 11.83], [3.13, 6.42, 11.94], [-3.13, 10.89, 11.94], [1.57, 8.75, 12.03], [-1.57, 10.84, 14.08], [0.0, 4.23, 14.18], [0.0, 8.7, 14.18], [-1.57, 15.5, 14.27], [1.57, 8.65, 16.32], [-3.13, 10.98, 16.41], [3.13, 6.5, 16.41], [1.57, 4.36, 16.5], [-1.57, 15.39, 18.55], [0.0, 8.78, 18.65], [0.0, 4.31, 18.65], [-1.57, 11.11, 18.74], [1.57, 4.26, 20.79], [3.13, 6.59, 20.88], [-3.13, 11.06, 20.88], [1.57, 8.92, 20.98], [-1.56, 11.06, 23.04], [0.0, 4.31, 23.12], [-0.07, 8.91, 23.03], [-1.52, 15.67, 23.17], [1.49, 8.81, 25.12], [-3.16, 11.1, 25.35], [2.89, 6.57, 25.0], [1.49, 4.39, 25.46], [4.02, 6.77, 27.44], [5.8, 8.93, 27.33], [0.45, 4.06, 28.08], [-1.03, 11.62, 27.38], [-4.73, 8.49, 7.2], [2.68, 10.87, 8.01], [-3.58, 6.33, 8.05], [1.32, 13.19, 7.36], [-1.54, 6.3, 9.64], [0.09, 17.56, 9.6], [0.02, 13.09, 9.64], [4.75, 10.94, 9.84], [1.56, 13.04, 11.83], [-3.13, 6.42, 11.94], [3.13, 10.89, 11.94], [-4.7, 8.75, 12.03], [4.7, 10.84, 14.08], [0.0, 13.17, 14.18], [0.0, 17.64, 14.18], [-1.57, 6.56, 14.27], [-4.7, 8.65, 16.32], [3.13, 10.98, 16.41], [-3.13, 6.5, 16.41], [1.57, 13.31, 16.5], [-1.57, 6.45, 18.55], [0.0, 17.72, 18.65], [0.0, 13.25, 18.65], [4.7, 11.11, 18.74], [1.57, 13.2, 20.79], [-3.13, 6.59, 20.88], [3.13, 11.06, 20.88], [-4.7, 8.92, 20.98], [4.63, 11.0, 23.07], [0.06, 13.36, 23.17], [0.01, 17.86, 23.1], [-1.49, 6.71, 23.12], [-4.71, 8.79, 25.25], [3.07, 11.1, 25.44], [-3.0, 6.63, 25.24], [1.59, 13.61, 25.56], [-1.18, 6.3, 27.23], [1.22, 8.08, 27.84], [1.18, 15.19, 27.73], [4.5, 11.32, 27.83], [3.39, 9.16, 40.89], [1.32, 15.11, 39.74], [1.15, 8.51, 39.75], [3.54, 6.82, 39.76], [3.38, 9.16, 38.56], [-0.77, 14.37, 38.53], [1.27, 12.89, 38.53], [5.36, 7.76, 38.24], [1.41, 10.56, 38.24], [-0.8, 12.14, 37.43], [2.34, 7.67, 37.27], [-1.73, 15.05, 36.54], [2.23, 12.21, 36.54], [4.43, 8.41, 36.18], [2.34, 9.91, 36.18], [0.25, 13.63, 36.13], [2.47, 14.27, 35.06], [0.13, 15.98, 35.06], [2.35, 7.67, 34.93], [0.25, 13.63, 33.85], [0.15, 7.01, 33.67], [2.46, 5.37, 33.66], [2.36, 7.66, 32.55], [-1.81, 12.89, 32.56], [0.24, 11.42, 32.56], [4.31, 6.27, 32.17], [0.34, 9.11, 32.25], [0.26, 13.61, 31.5], [3.35, 9.17, 30.91], [-0.63, 16.53, 30.54], [-2.95, 4.8, 30.52], [3.46, 6.94, 30.15], [1.21, 8.44, 30.31], [-0.8, 12.13, 30.12], [1.44, 12.79, 29.2], [-0.86, 14.38, 29.21], [1.3, 6.18, 40.89], [-0.77, 12.13, 39.74], [-0.94, 5.53, 39.75], [1.45, 3.84, 39.76], [1.3, 6.18, 38.56], [-2.85, 11.39, 38.53], [-0.82, 9.91, 38.53], [3.27, 4.78, 38.24], [-0.68, 7.58, 38.24], [-2.88, 9.16, 37.43], [0.25, 4.69, 37.27], [-3.82, 12.07, 36.54], [0.14, 9.23, 36.54], [2.34, 5.43, 36.18], [0.25, 6.93, 36.18], [-1.84, 10.65, 36.13], [0.38, 11.29, 35.06], [-1.96, 12.99, 35.06], [0.26, 4.69, 34.93], [-1.84, 10.64, 33.85], [-1.94, 4.0, 33.66], [0.36, 2.38, 33.66], [0.26, 4.71, 32.56], [-3.93, 9.91, 32.61], [-1.87, 8.42, 32.63], [2.25, 3.27, 32.23], [-1.71, 6.08, 32.24], [-1.84, 10.68, 31.5], [1.35, 6.17, 30.88], [-2.8, 13.54, 30.52], [1.17, 10.69, 30.51], [1.33, 3.9, 30.27], [-0.8, 5.49, 30.2], [-2.89, 9.17, 30.28], [-0.77, 9.68, 29.15], [-3.14, 11.44, 29.12], [-0.79, 3.2, 40.89], [-2.86, 9.15, 39.74], [3.24, 11.5, 39.75], [5.63, 9.8, 39.76], [-0.79, 3.2, 38.56], [-4.94, 8.41, 38.53], [-2.91, 6.93, 38.53], [1.18, 1.79, 38.24], [-2.77, 4.6, 38.24], [1.29, 15.13, 37.43], [4.42, 10.65, 37.27], [-5.91, 9.09, 36.54], [-1.95, 6.25, 36.54], [0.25, 2.45, 36.18], [-1.84, 3.95, 36.18], [-3.92, 7.67, 36.13], [-1.71, 8.31, 35.06], [-4.05, 10.01, 35.06], [4.43, 10.65, 34.93], [-3.92, 7.67, 33.86], [2.24, 9.99, 33.66], [4.53, 8.33, 33.66], [4.42, 10.64, 32.54], [0.27, 15.84, 32.57], [2.34, 14.36, 32.56], [0.12, 0.29, 32.21], [2.46, 12.05, 32.16], [-3.94, 7.65, 31.52], [-0.78, 3.21, 30.96], [-4.89, 10.57, 30.58], [-0.92, 7.75, 30.65], [5.51, 9.83, 30.18], [3.37, 11.44, 30.15], [1.32, 15.07, 30.14], [-2.76, 7.0, 29.15], [-4.92, 8.52, 29.14]], "largest_force_eV_per_A": 0.073}, "notes_on_the_results": {"warnings": ["The joined cell has rearranged, moving an atom of Zn in CdZnTe₂ by 2.1 Å, and another search could end elsewhere.", "The crystals have begun to react or mix, and the values include that. These atoms have lost at least half of their shortest bonds to their own crystal, and are bonded to the other: 1 Te of CdZnTe₂ (from Zn to Al) and 1 Zn of CdZnTe₂ (from Te to Fe)."]}, "run_times": ["structure search with the learned potential PET-MAD and D3 (188 atoms): 466 s on 16 vCPUs (AMD EPYC).", "r²SCAN+rVV10 potentials and edges of a bulk crystal in our DFT code (4 atoms): 5 s on 16 vCPUs (AMD EPYC).", "HSE06 band edges of a bulk crystal in our DFT code (4 atoms): 8 s on 16 vCPUs (AMD EPYC).", "r²SCAN+rVV10 relaxation of a slab in our DFT code, 7 runs (80 to 188 atoms): 39 to 1,852 s each on 16 vCPUs (AMD EPYC, Intel Xeon).", "r²SCAN+rVV10 single point of a slab in our DFT code, 3 runs (188 atoms): 340 to 566 s each on 60 vCPUs (AMD EPYC, Intel Xeon).", "r²SCAN+rVV10 single point of a slab in our DFT code, 4 runs (80 to 108 atoms): 115 to 204 s each on 16 vCPUs (AMD EPYC, Intel Xeon)."]}